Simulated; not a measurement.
{"formula": "Nb10Si6B", "space_group": "P-31m", "property": "plasma frequency and Fermi velocity", "method": {"name": "r²SCAN", "program": "The DFT code and BoltzTraP2 26.3.1", "known_error": "In our tests on 28 metals, its plasma frequencies missed the measured ones by 13% in the median and were mostly too high, most of all in the magnets Fe and FeSn, at 1.7 and 2.6 times the measured."}, "notes": ["BoltzTraP2 interpolated the bands from 666 irreducible k-points. The sums over the Fermi surface are at 300 K, without spin–orbit coupling. The plasma frequency is Drude's, unscreened. All electrons are taken to have one mean free path λ, which isn't calculated. Correlations that make electrons heavier are left out."], "values": {"plasma_frequency_eV": 3.1, "rms_fermi_velocity_1e5_m_per_s": 3.78, "resistivity_times_mean_free_path_1e-16_ohm_m2": 20.4, "lowest_plasma_frequency_eV": 2.98, "highest_plasma_frequency_eV": 3.15, "resistivity_times_mean_free_path_along_best_axis_1e-16_ohm_m2": 19.7, "resistivity_times_mean_free_path_along_worst_axis_1e-16_ohm_m2": 22.0}, "structure": {"cell": {"a": 7.585, "c": 5.269}, "sites": [["Nb", "2c", "1/3", "2/3", 0], ["Nb", "2d", "1/3", "2/3", 0.5], ["Nb", "6k", 0.2459, 0, 0.2497], ["Si", "6k", 0.3971, 0, 0.7448], ["B", "1a", 0, 0, 0]], "relaxed_in": "r²SCAN", "starting_structure": "a guess, made by putting other elements into another crystal's structure, and relaxing or resizing it with learned potentials"}, "ground_state": {"method": "r²SCAN", "program": "dft", "energy_above_hull_meV_per_atom": 0, "magnetic_order": "none"}, "notes_on_the_results": {"notes": ["The plasma frequency is 3.15 eV in the ab plane and 2.98 along c, with a root mean square of 3.10. On their own k-mesh, these sums have 0.40 states per eV and atom at the Fermi level.", "The resistivity times λ is 19.7 × 10⁻¹⁶ Ω m² in the ab plane and 22.0 along c, with a harmonic mean of 20.4."]}, "run_times": {"this_property": ["r²SCAN single point with band energies, 7 runs (17 atoms, 162 k-points): from 9 s (bands at 44 k-points) to 33 s (bands at 666 k-points) on 16 vCPUs (AMD EPYC), summing to 2.4 min.", "BoltzTraP2, band interpolation and Boltzmann transport, 4 runs (17 atoms): from 3 s (7 bands, 44 irreducible k-points) to 7 s (9 bands, 666 irreducible k-points) on 4 vCPUs (AMD EPYC), summing to 16 s.", "Together these used 39 vCPU-minutes."]}}